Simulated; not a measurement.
{"material": "R-3 BaSnF₆(11-20) on P3₁21 BiPO₄(10-10)", "family": "junctions of semiconductors and insulators", "design": {"substrate": "BiPO4", "film": "BaSnF6", "fit": 1}, "method": "One abrupt interface between two stoichiometric slabs in vacuum, at 0 K, with the film strained to the substrate. Indices are on the axes of each space group's standard setting. Each crystal was relaxed beforehand in r²SCAN+rVV10 in VASP. The learned potential PET-MAD ranked its faces and endings, and with D3 chose the arrangement, and but for magnetic metals and some other magnets set the film's thinning and inner displacements and each slab's far face, which DFT holds as they are. r²SCAN+rVV10 in our DFT code (PAW, 480 eV, dipole correction) relaxed up to 6 Å on each side of the interface, and the same atoms of each slab alone, for up to three pairs of endings. The values are those of the pair with the highest work of separation less the cost of its two cuts, which is the potential's less what the bare slabs gain in DFT. That pair's bare substrate is then looked up in a table, made once beforehand, of the slabs that this library's calculations relaxed for the same cut of that face. The lowest in the same cell and on the same k-mesh is taken, unless one on another mesh, or in a smaller cell that tiles this one, is clearly lower. Any with more paired anions is passed over. Here that gives none that is over 0.05 J/m² lower than the search's own. The bare film is the search's own, and may not be its lowest. The film is then joined to the relaxed bare substrate again, as it is wherever under 0.5 J/m² of work is left. On that build the new cell ends 0.43 J/m² below the first, so it's reported, and its positions from the learned potential are that placing's. The single points of both bare slabs are then that build's too, as are the bulk runs that line the slabs up. HSE06's edges are from an earlier build, and keep the places that they have there against the middle of r²SCAN+rVV10's gap. Band edges are those of the unstrained bulk crystals in HSE06, plus any spin–orbit shift, lined up by the atoms' potentials in each slab's middle, and followed to the interface along any field there. The spin–orbit shifts of BiPO₄ are HSE06's own, on that build. They're how far the whole zone's edges move, against the mean potential, when the coupling is turned on. The spin–orbit shifts of BaSnF₆ are from r²SCAN in VASP.", "check_against_measurements": {"summary": "The valence offsets were compared with published measurements on 103 pairs, whatever face was measured, and the conduction offsets on 40, many of them derived from measured gaps. They were 0.91 and 0.93 eV off (root mean square). Half of the valence offsets were within 0.38 eV, but 19 missed by over 1 eV, and the worst by 3.9 eV. Sorted afterwards, those with a face that is said to be made neutral by a partly filled plane, or with a warning of a field, did no better than predicting no change, and those with a gap of over 6 eV were about 1.2 eV off. The work and the dipole are unchecked. About a fifth of the library was added after this comparison: most of its magnets, ordered alloys and semimetals, every crystal of over 24 atoms, and those with Pr, Nd or a noble gas.", "properties": {"valence offset": {"bar": "missed, with a mean error in a change of 0.92 eV, against a bar of 0.35 and 1.76 for predicting no change", "least_change_taken_as_resolved": "0.95 eV"}, "conduction offset": {"bar": "missed, with a mean error in a change of 0.70 eV, against a bar of 0.35 and 1.42 for predicting no change", "least_change_taken_as_resolved": "0.95 eV"}}}, "warnings": ["Nothing tests how far the two crystals would react in time, or whether this interface could be grown. Other faces, endings or oxygen contents can give very different values."], "caution": "Some of these results are doubtful; see the notes after them.", "substrate": {"formula": "BiPO4", "space_group": "P3_121", "lattice_lengths_A": [6.953, 6.953, 6.444], "face": "(10-10)", "cells_in_the_ending": 1, "outer_planes_before_relaxing": "O, BiO at 0.8 Å, PO at 1.3 Å, O at 2.4 Å (the cut goes through a plane of Bi₂PO₂, and leaves it partly filled, with BiPO)", "on_the_relaxed_bare_face": "each element's outermost atom lies at a depth of 0.0 Å for O, 1.1 Å for P and 1.3 Å for Bi", "hse06_gap_eV": 4.91, "r2scan_rvv10_gap_without_spin_orbit_coupling_eV": 4.89, "spin_orbit_coupling_included": true, "bare_ionisation_energy_eV": 8.92, "bare_electron_affinity_eV": 4.01}, "film": {"formula": "BaSnF6", "space_group": "R-3", "lattice_lengths_A": [7.32, 7.32, 7.318], "face": "(11-20)", "cells_in_the_ending": 1, "outer_planes_before_relaxing": "F, F at 0.4 Å, F at 1.1 Å, BaSn at 1.5 Å", "on_the_relaxed_bare_face": "each element's outermost atom lies at a depth of 0.0 Å for F, 1.4 Å for Sn and 1.6 Å for Ba", "note": "The lattice lengths are the unstrained crystal's, and the bare levels the strained film's.", "hse06_gap_eV": 7.75, "r2scan_rvv10_gap_without_spin_orbit_coupling_eV": 6.28, "spin_orbit_coupling_included": true, "bare_ionisation_energy_eV": 11.25, "bare_electron_affinity_eV": 3.51}, "fit": "3 cells of BaSnF₆(11-20) on 2 of BiPO₄(10-10), with [0001] along [1-210], in 89.6 Å² and 228 atoms; the film is strained by +1.7% and −5.0% in the plane and +1.0% along its normal", "values": {"valence_offset_eV": null, "conduction_offset_eV": null, "work_of_separation_J_per_m2": null, "shortest_distance_across_A": 2.51, "interface_dipole_eV": null, "alignment": null}, "standard_errors": {}, "definitions": {"valence_offset_eV": "The film's valence edge less the substrate's.", "conduction_offset_eV": "The film's conduction edge less the substrate's.", "work_of_separation_J_per_m2": "The energy to part the interface into two relaxed slabs, with the film still strained.", "shortest_distance_across_A": "The shortest distance between an atom of the substrate and one of the film.", "interface_dipole_eV": "How far joining raises the film's levels against the substrate's, from where a common vacuum level puts them."}, "search": ["BiPO₄ ends, before relaxing and in one cell of its face, in O, BiO at 0.8 Å, PO at 1.3 Å, O at 2.4 Å (the cut goes through a plane of Bi₂PO₂, and leaves it partly filled, with BiPO)", "BaSnF₆ ends, before relaxing and in one cell of its face, in F, F at 0.4 Å, F at 1.1 Å, BaSn at 1.5 Å"], "other_endings": [], "bonding": "shortest distance across 2.51 Å (F–Bi, the film's atom first); contacts within 1.17 times their covalent radii and 0.7 Å of both atoms' shortest: none", "structure": {"cell_A": [[0.0, 6.953, 0.0], [-12.888, 0.0, 0.0], [0.0, 0.0, 50.4]], "symbols": "O O Bi P O O O O Bi P O O O O O P Bi O O Bi P O O O O O Bi P O O O O O P Bi O O Bi P O O O O O Bi P O O O O P Bi O O O O Bi P O O O O Bi P O O O O O P Bi O O Bi P O O O O O Bi P O O O O O P Bi O O Bi P O O O O O Bi P O O O O P Bi O O F F F Ba Sn F F F F F F Ba Sn F F F F F F Ba Sn F F F F F F Ba Sn F F F F F F Ba Sn F F F F F F Ba Sn F F F F F F Ba Sn F F F F F F Ba Sn F F F F F F Ba Sn F F F F F F Ba Sn F F F F F F Ba Sn F F F F F F Ba Sn F F F F F F Ba Sn F F F F F F Ba Sn F F F F F F Ba Sn F F F", "substrate_atoms": 108, "positions_from_the_learned_potential_A": [[-1.29, 0.03, 7.21], [-3.29, 1.69, 6.93], [-4.97, 1.08, 8.1], [-2.16, 1.02, 7.91], [-3.1, 0.53, 9.09], [-1.22, 2.15, 8.47], [-3.24, 4.66, 8.96], [-5.19, 2.93, 9.19], [-1.2, 3.73, 9.93], [-4.16, 3.91, 9.94], [-3.17, 3.07, 10.81], [-5.09, 4.79, 10.8], [-0.82, 1.94, 11.3], [-1.11, 4.83, 12.15], [-5.63, 0.26, 12.23], [-6.44, 1.53, 12.54], [-3.22, 1.67, 12.78], [-3.18, 6.09, 12.89], [-5.42, 2.61, 12.91], [-5.37, 5.14, 13.03], [-2.15, 5.0, 13.27], [-2.99, 3.75, 13.55], [-1.03, 1.31, 13.67], [-1.31, 5.39, 14.49], [-3.45, 1.29, 14.97], [-5.32, 6.51, 15.16], [-1.07, 0.14, 15.92], [-4.3, 0.42, 15.92], [-3.27, 6.51, 16.67], [-5.14, 1.29, 16.86], [-0.84, 5.39, 17.34], [-1.12, 1.31, 18.16], [-5.6, 3.75, 18.28], [-6.44, 5.0, 18.56], [-3.22, 5.14, 18.8], [-3.18, 2.61, 18.92], [-5.42, 6.09, 18.94], [-5.37, 1.67, 19.05], [-2.12, 1.56, 19.3], [-2.93, 0.29, 19.68], [-1.04, 4.78, 19.68], [-1.22, 2.03, 20.45], [-3.36, 4.83, 21.0], [-5.41, 3.36, 21.17], [-1.06, 3.6, 21.97], [-4.18, 3.87, 21.93], [-3.28, 2.69, 22.31], [-4.53, 4.79, 23.1], [-0.66, 1.84, 23.15], [-5.57, 0.37, 21.65], [-6.47, 0.44, 22.97], [-3.72, 6.88, 22.71], [-5.36, 0.3, 24.06], [-1.07, 6.31, 22.93], [-7.73, 0.03, 7.21], [-9.74, 1.69, 6.93], [-11.42, 1.08, 8.1], [-8.6, 1.02, 7.91], [-9.54, 0.53, 9.09], [-7.66, 2.15, 8.47], [-9.68, 4.66, 8.96], [-11.64, 2.93, 9.19], [-7.64, 3.73, 9.93], [-10.61, 3.91, 9.94], [-9.61, 3.07, 10.81], [-11.53, 4.79, 10.8], [-7.26, 1.94, 11.3], [-7.55, 4.83, 12.15], [-12.07, 0.26, 12.23], [0.0, 1.53, 12.54], [-9.67, 1.67, 12.78], [-9.62, 6.09, 12.89], [-11.86, 2.61, 12.91], [-11.81, 5.14, 13.03], [-8.59, 5.0, 13.27], [-9.43, 3.75, 13.55], [-7.47, 1.31, 13.67], [-7.75, 5.39, 14.49], [-9.9, 1.29, 14.97], [-11.77, 6.51, 15.16], [-7.52, 0.14, 15.92], [-10.74, 0.42, 15.92], [-9.71, 6.51, 16.67], [-11.58, 1.29, 16.86], [-7.29, 5.39, 17.34], [-7.56, 1.31, 18.16], [-12.05, 3.75, 18.28], [0.0, 5.0, 18.56], [-9.67, 5.14, 18.8], [-9.62, 2.61, 18.92], [-11.86, 6.09, 18.94], [-11.81, 1.67, 19.05], [-8.57, 1.56, 19.3], [-9.38, 0.29, 19.68], [-7.49, 4.78, 19.68], [-7.66, 2.02, 20.45], [-9.8, 4.85, 21.0], [-11.85, 3.38, 21.17], [-7.5, 3.59, 21.98], [-10.62, 3.88, 21.93], [-9.72, 2.7, 22.3], [-10.96, 4.8, 23.11], [-7.12, 1.82, 23.15], [-12.0, 0.39, 21.65], [-0.02, 0.45, 22.97], [-10.15, 6.88, 22.72], [-11.81, 0.3, 24.07], [-7.51, 6.3, 22.95], [-1.8, 1.92, 43.47], [-0.5, 4.59, 43.14], [-3.05, 4.48, 42.47], [-1.45, 6.76, 41.84], [-1.51, 3.28, 42.1], [-12.81, 2.17, 41.62], [-2.58, 2.12, 40.9], [-1.14, 4.43, 40.51], [-4.0, 4.41, 39.76], [-11.07, 2.15, 39.3], [-0.83, 2.14, 38.7], [-12.23, 4.43, 38.3], [-3.63, 5.59, 38.22], [-2.14, 4.38, 37.8], [-4.74, 4.39, 37.14], [-11.86, 2.15, 36.71], [-1.84, 2.08, 36.07], [-0.36, 4.47, 35.63], [-2.97, 4.49, 34.98], [-1.48, 6.75, 34.54], [-1.48, 3.27, 34.54], [-12.88, 2.06, 34.1], [-2.6, 2.07, 33.45], [-1.12, 4.47, 33.01], [-3.99, 4.4, 32.37], [-11.1, 2.15, 31.93], [-0.82, 2.17, 31.28], [-12.21, 4.44, 30.8], [-3.63, 5.59, 30.86], [-2.13, 4.41, 30.39], [-4.77, 4.4, 29.78], [-11.84, 2.14, 29.33], [-1.83, 2.11, 28.6], [-0.38, 4.43, 28.21], [-3.03, 4.38, 27.47], [-1.51, 6.73, 27.24], [-1.45, 3.26, 27.02], [-12.8, 2.07, 26.65], [-2.47, 1.97, 25.97], [-1.14, 4.6, 25.63], [-10.39, 4.24, 43.47], [-9.09, 6.9, 43.14], [-11.64, 6.79, 42.47], [-10.04, 2.12, 41.84], [-10.1, 5.6, 42.1], [-8.52, 4.49, 41.62], [-11.17, 4.44, 40.9], [-9.73, 6.75, 40.51], [-12.59, 6.73, 39.76], [-6.78, 4.46, 39.3], [-9.42, 4.46, 38.7], [-7.94, 6.75, 38.3], [-12.22, 0.96, 38.22], [-10.73, 6.7, 37.8], [-0.45, 6.71, 37.14], [-7.56, 4.47, 36.71], [-10.43, 4.4, 36.07], [-8.95, 6.79, 35.63], [-11.56, 6.81, 34.98], [-10.07, 2.12, 34.54], [-10.07, 5.59, 34.54], [-8.58, 4.38, 34.1], [-11.19, 4.39, 33.45], [-9.71, 6.79, 33.01], [-12.58, 6.71, 32.37], [-6.8, 4.47, 31.93], [-9.41, 4.49, 31.28], [-7.91, 6.75, 30.8], [-12.22, 0.96, 30.86], [-10.72, 6.73, 30.39], [-0.47, 6.72, 29.78], [-7.55, 4.45, 29.33], [-10.42, 4.42, 28.6], [-8.97, 6.74, 28.21], [-11.62, 6.7, 27.47], [-10.1, 2.1, 27.24], [-10.04, 5.58, 27.02], [-8.5, 4.39, 26.65], [-11.06, 4.28, 25.97], [-9.73, 6.92, 25.63], [-6.1, 6.56, 43.47], [-4.79, 2.27, 43.14], [-7.34, 2.16, 42.47], [-5.74, 4.44, 41.84], [-5.8, 0.96, 42.1], [-4.22, 6.8, 41.62], [-6.88, 6.76, 40.9], [-5.43, 2.12, 40.51], [-8.29, 2.1, 39.76], [-2.48, 6.78, 39.3], [-5.12, 6.78, 38.7], [-3.64, 2.11, 38.3], [-7.92, 3.27, 38.22], [-6.43, 2.06, 37.8], [-9.04, 2.07, 37.14], [-3.27, 6.79, 36.71], [-6.14, 6.71, 36.07], [-4.66, 2.15, 35.63], [-7.26, 2.17, 34.98], [-5.78, 4.43, 34.54], [-5.78, 0.96, 34.54], [-4.28, 6.7, 34.1], [-6.89, 6.71, 33.45], [-5.42, 2.15, 33.01], [-8.29, 2.08, 32.37], [-2.51, 6.79, 31.93], [-5.12, 6.81, 31.28], [-3.61, 2.12, 30.8], [-7.93, 3.28, 30.86], [-6.43, 2.09, 30.39], [-9.06, 2.09, 29.78], [-3.25, 6.77, 29.33], [-6.13, 6.74, 28.6], [-4.67, 2.11, 28.21], [-7.33, 2.06, 27.47], [-5.8, 4.42, 27.24], [-5.75, 0.94, 27.02], [-4.21, 6.71, 26.65], [-6.76, 6.6, 25.97], [-5.44, 2.29, 25.63]], "relaxed_positions_A": [[-1.29, 0.03, 7.21], [-3.29, 1.69, 6.93], [-4.97, 1.08, 8.1], [-2.16, 1.02, 7.91], [-3.1, 0.53, 9.09], [-1.22, 2.15, 8.47], [-3.24, 4.66, 8.96], [-5.19, 2.93, 9.19], [-1.2, 3.73, 9.93], [-4.16, 3.91, 9.94], [-3.17, 3.07, 10.81], [-5.09, 4.79, 10.8], [-0.82, 1.94, 11.3], [-1.11, 4.83, 12.15], [-5.63, 0.26, 12.23], [-6.44, 1.53, 12.54], [-3.22, 1.67, 12.78], [-3.18, 6.09, 12.89], [-5.42, 2.61, 12.91], [-5.37, 5.14, 13.03], [-2.15, 5.0, 13.27], [-2.99, 3.75, 13.55], [-1.03, 1.31, 13.67], [-1.31, 5.39, 14.49], [-3.45, 1.29, 14.97], [-5.32, 6.51, 15.16], [-1.07, 0.14, 15.92], [-4.3, 0.42, 15.92], [-3.27, 6.51, 16.67], [-5.14, 1.29, 16.86], [-0.84, 5.39, 17.34], [-1.12, 1.31, 18.16], [-5.6, 3.75, 18.28], [-6.44, 5.0, 18.56], [-3.22, 5.14, 18.8], [-3.18, 2.61, 18.92], [-5.42, 6.09, 18.94], [-5.37, 1.67, 19.05], [-2.12, 1.56, 19.31], [-2.93, 0.3, 19.69], [-1.05, 4.79, 19.68], [-1.22, 2.03, 20.47], [-3.4, 4.86, 21.0], [-5.42, 3.34, 21.22], [-1.06, 3.62, 22.0], [-4.18, 3.87, 21.95], [-3.25, 2.7, 22.29], [-4.5, 4.78, 23.15], [-0.63, 1.94, 23.23], [-5.64, 0.35, 21.61], [-6.53, 0.38, 22.94], [-3.74, 6.89, 22.65], [-5.4, 0.24, 24.01], [-1.2, 6.44, 23.02], [-7.73, 0.03, 7.21], [-9.74, 1.69, 6.93], [-11.42, 1.08, 8.1], [-8.6, 1.02, 7.91], [-9.54, 0.53, 9.09], [-7.66, 2.15, 8.47], [-9.68, 4.66, 8.96], [-11.64, 2.93, 9.19], [-7.64, 3.73, 9.93], [-10.61, 3.91, 9.94], [-9.61, 3.07, 10.81], [-11.53, 4.79, 10.8], [-7.26, 1.94, 11.3], [-7.55, 4.83, 12.15], [-12.07, 0.26, 12.23], [0.0, 1.53, 12.54], [-9.67, 1.67, 12.78], [-9.62, 6.09, 12.89], [-11.86, 2.61, 12.91], [-11.81, 5.14, 13.03], [-8.59, 5.0, 13.27], [-9.43, 3.75, 13.55], [-7.47, 1.31, 13.67], [-7.75, 5.39, 14.49], [-9.9, 1.29, 14.97], [-11.77, 6.51, 15.16], [-7.52, 0.14, 15.92], [-10.74, 0.42, 15.92], [-9.71, 6.51, 16.67], [-11.58, 1.29, 16.86], [-7.29, 5.39, 17.34], [-7.56, 1.31, 18.16], [-12.05, 3.75, 18.28], [0.0, 5.0, 18.56], [-9.67, 5.14, 18.8], [-9.62, 2.61, 18.92], [-11.86, 6.09, 18.94], [-11.81, 1.67, 19.05], [-8.58, 1.55, 19.3], [-9.39, 0.29, 19.65], [-7.48, 4.78, 19.68], [-7.68, 2.01, 20.46], [-9.78, 4.8, 21.01], [-11.86, 3.36, 21.17], [-7.54, 3.56, 21.99], [-10.64, 3.88, 21.94], [-9.76, 2.72, 22.4], [-11.04, 4.81, 23.1], [-7.22, 1.74, 23.16], [-12.04, 0.39, 21.77], [-0.08, 0.51, 23.04], [-10.2, 6.86, 22.94], [-11.94, 0.28, 24.2], [-7.55, 6.21, 22.92], [-1.76, 1.91, 43.3], [-0.46, 4.58, 42.97], [-3.01, 4.47, 42.3], [-1.41, 6.75, 41.67], [-1.47, 3.27, 41.93], [-12.78, 2.16, 41.45], [-2.55, 2.11, 40.73], [-1.1, 4.43, 40.34], [-3.96, 4.41, 39.59], [-11.04, 2.14, 39.13], [-0.79, 2.13, 38.53], [-12.2, 4.42, 38.13], [-3.59, 5.58, 38.05], [-2.1, 4.37, 37.63], [-4.71, 4.38, 36.97], [-11.82, 2.14, 36.54], [-1.81, 2.07, 35.9], [-0.32, 4.46, 35.46], [-2.93, 4.48, 34.81], [-1.45, 6.74, 34.37], [-1.44, 3.27, 34.37], [-12.84, 2.06, 33.93], [-2.56, 2.07, 33.28], [-1.08, 4.46, 32.84], [-3.95, 4.39, 32.2], [-11.06, 2.15, 31.76], [-0.78, 2.16, 31.11], [-12.19, 4.43, 30.65], [-3.59, 5.58, 30.69], [-2.09, 4.39, 30.23], [-4.74, 4.4, 29.62], [-11.81, 2.13, 29.16], [-1.82, 2.07, 28.42], [-0.36, 4.41, 27.99], [-2.99, 4.38, 27.28], [-1.42, 6.7, 27.0], [-1.45, 3.22, 26.84], [-12.78, 2.04, 26.53], [-2.47, 1.9, 25.79], [-1.17, 4.48, 25.37], [-10.36, 4.23, 43.3], [-9.05, 6.9, 42.97], [-11.6, 6.79, 42.3], [-10.0, 2.12, 41.67], [-10.06, 5.59, 41.93], [-8.48, 4.48, 41.45], [-11.14, 4.43, 40.73], [-9.69, 6.74, 40.34], [-12.55, 6.72, 39.59], [-6.74, 4.46, 39.13], [-9.38, 4.45, 38.53], [-7.9, 6.74, 38.13], [-12.18, 0.95, 38.05], [-10.69, 6.69, 37.63], [-0.41, 6.7, 36.97], [-7.53, 4.46, 36.54], [-10.4, 4.39, 35.9], [-8.92, 6.78, 35.46], [-11.52, 6.8, 34.81], [-10.04, 2.11, 34.37], [-10.04, 5.58, 34.37], [-8.54, 4.37, 33.93], [-11.15, 4.38, 33.28], [-9.68, 6.78, 32.84], [-12.55, 6.71, 32.2], [-6.77, 4.46, 31.76], [-9.38, 4.48, 31.11], [-7.85, 6.75, 30.64], [-12.19, 0.95, 30.69], [-10.69, 6.72, 30.23], [-0.42, 6.71, 29.59], [-7.53, 4.46, 29.16], [-10.37, 4.39, 28.48], [-8.94, 6.73, 28.03], [-11.53, 6.7, 27.29], [-10.08, 2.06, 27.1], [-10.0, 5.52, 26.89], [-8.5, 4.32, 26.44], [-11.08, 4.25, 25.89], [-9.61, 6.77, 25.38], [-6.06, 6.55, 43.3], [-4.76, 2.26, 42.97], [-7.31, 2.15, 42.3], [-5.71, 4.43, 41.67], [-5.77, 0.96, 41.93], [-4.19, 6.8, 41.45], [-6.84, 6.75, 40.73], [-5.4, 2.11, 40.34], [-8.26, 2.09, 39.59], [-2.44, 6.77, 39.13], [-5.09, 6.77, 38.53], [-3.61, 2.11, 38.13], [-7.89, 3.27, 38.05], [-6.4, 2.06, 37.63], [-9.0, 2.07, 36.97], [-3.23, 6.78, 36.54], [-6.1, 6.71, 35.9], [-4.62, 2.15, 35.46], [-7.23, 2.16, 34.81], [-5.74, 4.43, 34.37], [-5.74, 0.95, 34.37], [-4.25, 6.69, 33.93], [-6.86, 6.7, 33.28], [-5.38, 2.14, 32.84], [-8.25, 2.07, 32.2], [-2.47, 6.78, 31.76], [-5.08, 6.8, 31.11], [-3.59, 2.1, 30.61], [-7.89, 3.27, 30.69], [-6.39, 2.1, 30.24], [-9.03, 2.07, 29.62], [-3.18, 6.74, 29.15], [-6.05, 6.81, 28.48], [-4.64, 2.12, 28.05], [-7.31, 2.1, 27.34], [-5.76, 4.47, 27.11], [-5.73, 0.98, 26.85], [-4.2, 6.72, 26.49], [-6.94, 6.62, 26.05], [-5.4, 2.42, 25.56]], "largest_force_eV_per_A": 0.037}, "notes_on_the_results": {"warnings": ["BiPO₄'s bare levels, and so the dipole, are those of its partly filled plane, and may be far from a real surface's. So may the line-up, where the crystals hardly bond.", "The joined cell has rearranged, moving an atom of Bi in BiPO₄ by 2.8 Å, and another search could end elsewhere.", "Alone, the slab of BiPO₄ has rearranged, moving an atom of Bi by 2.8 Å, much as in the joined cell. Its bare levels are that slab's, and the work is measured against it.", "The comparison with measurements had each search's own bare slabs and joined cell, so it doesn't test a work that is found this way.", "The comparison with measurements had no search of the whole zone, and took every spin–orbit shift from r²SCAN, so it doesn't test how the edges of BiPO₄ are found here."], "why_null": "Values of valence_offset_eV, conduction_offset_eV, work_of_separation_J_per_m2, interface_dipole_eV and alignment that aren't known to be sound are left out."}, "run_times": ["structure search with the learned potential PET-MAD and D3 (228 atoms): 775 s on 16 vCPUs (AMD EPYC).", "r²SCAN+rVV10 potentials and edges of a bulk crystal in our DFT code, 2 runs (8 to 18 atoms): 6 to 7 s each on 16 vCPUs (AMD EPYC).", "HSE06 band edges of a bulk crystal in our DFT code, 2 runs (8 to 18 atoms): 8 to 23 s each on 16 vCPUs (AMD EPYC).", "r²SCAN+rVV10 relaxation of a slab in our DFT code, 3 runs (108 to 228 atoms): 55 to 984 s each on 16 vCPUs (AMD EPYC).", "r²SCAN+rVV10 single point of a slab in our DFT code, 3 runs (108 to 228 atoms): 65 to 273 s each on 16 vCPUs (AMD EPYC, Intel Xeon).", "r²SCAN+rVV10 single point of a slab in our DFT code, 2 runs (228 atoms): 251 to 447 s each on 32 vCPUs (Intel Xeon).", "r²SCAN+rVV10 single point of a slab in our DFT code (108 atoms): 412 s on 8 vCPUs (Intel Xeon).", "r²SCAN+rVV10 single point of a slab in our DFT code (120 atoms): 38 s on 16 vCPUs (Intel Xeon).", "potentials and band edges of a bulk crystal in our DFT code, in r²SCAN+rVV10, 2 runs (8 to 18 atoms): 5 to 8 s each on 16 vCPUs (AMD EPYC, Intel Xeon).", "search of a film's placings with the learned potential PET-MAD and D3 (228 atoms): 144 s on 16 vCPUs (AMD EPYC).", "r²SCAN+rVV10 relaxation of a slab in our DFT code (228 atoms): 396 s on 32 vCPUs (Intel Xeon).", "HSE06 band edges of BiPO₄, at listed points and over the zone, in our DFT code (18 atoms): 28 s on 16 vCPUs (AMD EPYC).", "HSE06 band edges of BiPO₄ over the zone, without and with spin–orbit coupling, each started from r²SCAN, in our DFT code (18 atoms): 442 s on 16 vCPUs (Intel Xeon).", "HSE06 band edges of BaSnF₆, at listed points and over the zone, in our DFT code (8 atoms): 15 s on 16 vCPUs (AMD EPYC)."]}